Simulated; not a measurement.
{"subject": "Segregation of Cl to the Σ13 (431)[-111] symmetric tilt boundary of Cu (fcc)", "series": ["Guests at the Σ13 (431)[-111] symmetric tilt boundary of Cu (fcc), in which the guest changes", "Cl at the grain boundaries of Cu (fcc), in which the boundary changes", "Cl at the Σ13 (431)[-111] symmetric tilt boundary of fcc metals, in which the host changes"], "method": "Plane-wave PAW r²SCAN, at a cutoff of 450 eV, with no spin–orbit coupling, zero-point energy or entropy. The periodic cell has 204 sites and one guest for every 0.98 nm² of the boundary, 9.8 Å from its images. Its size is fixed, and its second boundary, whose atoms are held, is 12.2 Å away. The learned potential PET-MAD proposed forms at the boundary from 72 starts. r²SCAN relaxed 8 of those forms, mostly the likeliest to be lowest. The perfect crystal, in a cell of 108 sites, was searched likewise. The starts had the guest both on sites and in holes, and an atom that it replaces goes to the perfect crystal. A guest beside a vacancy wasn't tried, and a large one may lie lower there. Relaxations ran to 0.015 eV/Å, looser than the program's default, on 4 k-points with a Gaussian smearing of 0.25 eV. Each energy is a single point on 25 k-points, at a smearing of 0.15 eV, with a search for lower electronic states, extrapolated to no smearing. In those the program solves a few k-points and interpolates to the rest, which isn't its default, and the search's trials take a coarser mesh. The other cells' meshes are about as dense. The other methods are such single points on r²SCAN's lowest structures, scaled to their own volume of Cu: PBEsol (390 eV, lengths × 0.9964) and RPBE (390 eV, lengths × 1.0269). Neighbours are an element's atoms up to 1.25 times as far as its nearest. A segregation energy is a form's energy less that of the guest's lowest form in the perfect crystal, so a negative one means that the boundary binds it. Whether the guest would dissolve or precipitate isn't tested.", "known_errors": "In our tests on 14 cases in metals, twice the area moved the lowest segregation energy by 0.04 eV on average (6% of the mean size, and at most 0.20 eV), and the change in the work of separation by 0.05 eV on average (5% of the mean size, and at most 0.39 eV). Harder searches on other potentials found a form over 0.05 eV lower, in the bulk or at the boundary, in none of 40 random cases, and on the faces in 1 of 40.", "lab_check": "This sort missed its lab check, of segregation energies in metals. Differences between guests' enthalpies in one metal were off by 0.43 eV, or 139% of their measured size. The median of three of our higher-energy boundaries stood for a polycrystal. Ours is the lowest site's energy at 0 K, while a measurement is made hot, and averages over many sites.", "clean_boundary": {"method": "r²SCAN", "crystal": "fcc", "sigma": 13, "disorientation_deg": 27.8, "energy_J_m2": 0.94, "excess_volume_A": 0.28, "work_of_separation_J_m2": 2.81, "roomiest_hole_radius_A": 1.92, "roomiest_hole_radius_in_the_bulk_A": 1.79, "repeat_in_coincidence_cells": 1, "found_by": "A search of 692 trials on interatomic potentials, ranked by the learned PET-MAD, varied the grains' slide, the boundary's number of atoms and its repeat, at the crystal's composition. r²SCAN relaxed the lowest candidates, and this is the lowest of those that ended soundly, or the simplest that ties with it. Another form lies within 3% of its energy."}, "in_the_perfect_crystal": [{"form": "in place of Cu", "r²SCAN": {"site_without_the_guest": {"neighbours": "12 Cu at a mean 2.53 Å", "Voronoi_volume_A3": 11.4}, "guest_to_neighbours_A": {"Cu": [2.61, 2.61, 2.61, 2.61, 2.61, 2.61, 2.61, 2.61, 2.61, 2.61, 2.61, 2.62]}, "guest_Voronoi_volume_A3": 12.6, "largest_move_of_the_host_A": 0.09, "guest_Bader_charge_e": -0.61}}], "at_the_boundary": [{"form": "in place of Cu, on the plane", "such_places_per_nm2": 3.07, "r²SCAN": {"site_without_the_guest": {"neighbours": "9 Cu at a mean 2.42 Å", "Voronoi_volume_A3": 11.4}, "guest_off_that_site_A": 0.68, "guest_to_neighbours_A": {"Cu": [2.3, 2.3, 2.31, 2.32, 2.45, 2.86, 2.86]}, "guest_Voronoi_volume_A3": 13.5, "largest_move_of_the_host_A": 0.48, "guest_Bader_charge_e": -0.61, "segregation_energy_eV": -1.25}}, {"form": "in place of Cu, on the plane (the roomiest site)", "such_places_per_nm2": 3.07, "r²SCAN": {"site_without_the_guest": {"neighbours": "13 Cu at a mean 2.74 Å", "Voronoi_volume_A3": 13.7}, "guest_to_neighbours_A": {"Cu": [2.48, 2.49, 2.53, 2.54, 2.75, 2.76, 2.8, 2.81, 2.85, 3.06]}, "guest_Voronoi_volume_A3": 15.1, "largest_move_of_the_host_A": 0.14, "guest_Bader_charge_e": -0.59, "segregation_energy_eV": -1.13}}, {"form": "in place of Cu, 1.1 Å from the plane", "such_places_per_nm2": 6.14, "r²SCAN": {"site_without_the_guest": {"neighbours": "11 Cu at a mean 2.56 Å", "Voronoi_volume_A3": 12.3}, "guest_off_that_site_A": 0.88, "guest_to_neighbours_A": {"Cu": [2.32, 2.38, 2.42, 2.52, 2.59]}, "guest_Voronoi_volume_A3": 15.1, "largest_move_of_the_host_A": 0.81, "guest_Bader_charge_e": -0.59, "segregation_energy_eV": -1.09}}, {"form": "in place of Cu, 1.1 Å from the plane", "such_places_per_nm2": 6.14, "r²SCAN": {"site_without_the_guest": {"neighbours": "12 Cu at a mean 2.56 Å", "Voronoi_volume_A3": 11.8}, "guest_off_that_site_A": 0.93, "guest_to_neighbours_A": {"Cu": [2.35, 2.35, 2.35, 2.57, 2.76, 2.77, 2.85]}, "guest_Voronoi_volume_A3": 14.8, "largest_move_of_the_host_A": 0.85, "guest_Bader_charge_e": -0.59, "segregation_energy_eV": -0.98}}, {"form": "in place of Cu, 0.9 Å from the plane", "such_places_per_nm2": 6.14, "r²SCAN": {"site_without_the_guest": {"neighbours": "11 Cu at a mean 2.50 Å", "Voronoi_volume_A3": 11.5}, "guest_off_that_site_A": 0.99, "guest_to_neighbours_A": {"Cu": [2.28, 2.34, 2.37, 2.38, 2.48, 2.7]}, "guest_Voronoi_volume_A3": 14.2, "largest_move_of_the_host_A": 0.85, "guest_Bader_charge_e": -0.61, "segregation_energy_eV": -0.92}}, {"form": "in place of Cu, on the plane", "such_places_per_nm2": 3.07, "r²SCAN": {"site_without_the_guest": {"neighbours": "13 Cu at a mean 2.66 Å", "Voronoi_volume_A3": 12.8}, "guest_off_that_site_A": 0.49, "guest_to_neighbours_A": {"Cu": [2.29, 2.43, 2.45, 2.45]}, "guest_Voronoi_volume_A3": 14.4, "largest_move_of_the_host_A": 0.26, "guest_Bader_charge_e": -0.6, "segregation_energy_eV": -0.9}}, {"form": "in place of Cu, 3.0 Å from the plane (the tightest site)", "such_places_per_nm2": 6.14, "r²SCAN": {"site_without_the_guest": {"neighbours": "12 Cu at a mean 2.52 Å", "Voronoi_volume_A3": 11.3}, "guest_off_that_site_A": 0.7, "guest_to_neighbours_A": {"Cu": [2.25, 2.3, 2.41, 2.46, 2.52, 2.6]}, "guest_Voronoi_volume_A3": 13.3, "largest_move_of_the_host_A": 0.75, "guest_Bader_charge_e": -0.61, "segregation_energy_eV": -0.18}}], "lowest_form": {"segregation_energy_eV": {"r²SCAN": -1.25, "PBEsol": -1.12, "RPBE": -1.04}, "agreement": "The methods agree on the sign. In r²SCAN, PBEsol and RPBE the boundary binds the guest. They span 0.21 eV, or 17% of the largest."}, "cohesion": {"method": "The cell is parted at the weakest cut that was found for the clean boundary (others may be as weak) by 13 Å of vacuum, with a dipole correction, and relaxed. The change in the work of separation is the guest's energy on the faces less that in its lowest form at the boundary (Rice and Wang's measure), so a positive one strengthens it and a negative one embrittles it. This is ideal brittle parting, with no plasticity, and it matters only as far as the guest gathers there. r²SCAN relaxed 6 of the potential's forms on the faces.", "lab_check": "This sort passed its lab check, of the sign of a guest's effect on cohesion in metals. Most of those measurements are loose, and the size of the change is unchecked.", "with_the_guest_in_its_lowest_form_on_or_just_under_either_face": {"form": "added, 1.8 Å beyond the outermost plane of a face", "r²SCAN": {"guest_to_neighbours_A": {"Cu": [2.23, 2.26]}, "largest_move_of_the_host_A": 0.12, "guest_Bader_charge_e": -0.57, "change_in_work_function_eV": 0.44, "segregation_energy_eV": -4.11}, "change_in_work_of_separation_eV_per_guest": {"r²SCAN": -2.86, "PBEsol": -2.73, "RPBE": -2.73}, "at_this_coverage": {"r²SCAN": {"J_m2": -0.47, "percent_of_the_clean_work": -16.7}}, "agreement": "The methods agree on the sign. In r²SCAN, PBEsol and RPBE it lowers the work of separation of the boundary. They span 0.13 eV, or 5% of the largest."}, "with_the_guest_left_where_that_cut_finds_it": {"form": "1.8 Å beyond the outermost plane of a face, with one Cu site left empty on the other face", "r²SCAN": {"site_without_the_guest": {"neighbours": "6 Cu at a mean 2.46 Å"}, "guest_to_neighbours_A": {"Cu": [2.23, 2.26]}, "largest_move_of_the_host_A": 0.12, "guest_Bader_charge_e": -0.57, "change_in_work_function_eV": 0.43, "segregation_energy_eV": -4.09}, "change_in_work_of_separation_eV_per_guest": {"r²SCAN": -2.84, "PBEsol": -2.71, "RPBE": -2.71}, "at_this_coverage": {"r²SCAN": {"J_m2": -0.47, "percent_of_the_clean_work": -16.6}}, "agreement": "The methods agree on the sign. In r²SCAN, PBEsol and RPBE it lowers the work of this parting, which isn't the easiest. They span 0.13 eV, or 5% of the largest."}}, "structure": {"about": "The lowest form at the boundary, relaxed in r²SCAN, in Å, from the guest outwards. The boundary is normal to z.", "cell": [[8.258, 5.263, 0.0], [-2.064, 10.526, 0.0], [0.0, 0.0, 24.396]], "atoms": "Cl 0.00 0.00 0.00; Cu -0.64 2.21 -0.01; Cu -0.69 0.05 2.20; Cu -0.68 0.06 -2.20; Cu 2.16 0.86 -0.01; Cu 1.53 -1.92 0.00; Cu -0.65 -2.45 -1.33; Cu -0.65 -2.46 1.32; Cu -2.78 -0.95 -1.17; Cu 1.44 -1.37 2.47; Cu 1.45 -1.36 -2.47; Cu -2.79 -0.95 1.17; Cu -2.69 1.50 1.61; Cu -2.68 1.50 -1.62; Cu 1.43 2.85 1.38; Cu 1.44 2.86 -1.38; Cu 1.47 1.06 3.10; Cu 1.48 1.07 -3.10; Cu -0.64 2.48 2.74; Cu -0.63 2.49 -2.74; Cu 3.52 -0.91 1.19; Cu 3.53 -0.91 -1.19; Cu -2.64 -3.24 -0.01; Cu -0.61 -1.77 3.83; Cu -0.60 -1.77 -3.83; Cu 3.62 1.53 1.75; Cu 3.63 1.53 -1.76; Cu 1.49 -3.76 1.62; Cu 1.50 -3.75 -1.63; Cu -2.71 3.42 0.00; Cu -2.70 -0.31 -3.53; Cu -2.71 -0.31 3.52; Cu -4.49 0.62 -0.02; Cu -0.65 4.38 1.18; Cu -0.64 4.38 -1.18; Cu -0.35 -4.58 -0.03; Cu -0.60 0.69 4.54; Cu -0.59 0.70 -4.55; Cu -2.64 -2.74 -2.80; Cu -2.65 -2.74 2.79; Cu 3.48 3.31 0.00; Cu 3.56 -3.27 -0.01; Cu 3.51 -0.31 3.54; Cu 3.52 -0.30 -3.54; Cu 1.52 4.83 0.00; Cu 1.45 -0.73 4.90; Cu 1.46 -0.73 -4.90; Cu -0.55 -4.18 -3.09; Cu -0.56 -4.18 3.09; Cu 3.51 -2.76 2.77; Cu 3.52 -2.75 -2.77; Cu -2.73 3.93 2.41; Cu -2.72 3.94 -2.41; Cu -2.68 2.11 4.15; Cu -2.67 2.11 -4.15; Cu 1.42 3.49 3.83; Cu 1.43 3.50 -3.83; Cu 1.46 -3.18 4.18; Cu 1.47 -3.17 -4.18; Cu -4.78 2.81 1.32; Cu -4.77 2.82 -1.33; Cu -4.72 1.09 -3.10; Cu -4.73 1.09 3.09; Cu 3.44 3.95 2.43; Cu 3.45 3.95 -2.44; Cu 3.52 2.12 4.19; Cu 3.53 2.13 -4.19; Cu 1.44 5.41 2.22; Cu 1.46 1.70 5.59; Cu 1.45 5.41 -2.22; Cu 1.47 1.70 -5.60; Cu -0.63 3.11 5.22; Cu -0.63 4.94 3.53; Cu -0.62 3.11 -5.22; Cu -0.62 4.95 -3.53; Cu -2.64 -5.12 -2.23; Cu -2.65 -5.13 2.23; Cu -2.61 -5.67 0.00; Cu -2.67 -2.14 -5.24; Cu -2.68 -2.14 5.24; Cu -0.61 -1.14 6.28; Cu -0.60 -1.14 -6.28; Cu -2.67 0.30 5.94; Cu -2.67 0.30 -5.95; Cu -0.60 -3.56 5.59; Cu 3.51 -2.15 5.23; Cu -0.60 -3.56 -5.59; Cu 3.52 -2.15 -5.23; Cu 3.52 0.30 5.95; Cu 3.53 0.30 -5.96; Cu -2.65 -4.55 -4.58; Cu -2.66 -4.56 4.58; Cu -0.60 1.30 6.98; Cu -0.60 1.30 -6.98; Cu 1.44 -2.55 6.64; Cu 1.45 -2.55 -6.65; Cu 1.47 -0.12 7.35; Cu 1.47 -0.11 -7.35; Cu -4.73 1.70 5.58; Cu -4.73 1.71 -5.59; Cu 3.50 4.54 4.89; Cu 3.51 4.54 -4.89; Cu 1.45 4.11 6.27; Cu 1.45 4.12 -6.28; Cu 1.46 5.96 4.58; Cu -2.69 2.72 6.64; Cu -2.68 2.72 -6.64; Cu 1.47 5.96 -4.58; Cu -0.62 -5.99 -4.88; Cu -0.63 -5.99 4.87; Cu 1.45 -4.98 5.95; Cu 1.46 -4.98 -5.96; Cu 3.51 2.72 6.65; Cu 3.51 2.72 -6.66; Cu -2.68 -1.54 7.64; Cu -2.68 -1.54 -7.65; Cu -2.69 -7.02 -3.82; Cu -2.69 -7.02 3.82; Cu -2.66 -3.96 -7.00; Cu -2.66 -3.96 7.00; Cu -0.62 3.71 7.64; Cu -0.62 3.71 -7.64; Cu 1.45 2.31 8.07; Cu 1.46 2.31 -8.08; Cu 3.51 -1.55 7.64; Cu 3.51 -1.55 -7.64; Cu -0.61 -2.95 8.07; Cu -0.61 -2.95 -8.07; Cu -0.59 -0.53 8.69; Cu -0.59 -0.53 -8.69; Cu -2.65 0.92 8.40; Cu -2.65 0.92 -8.40; Cu -0.60 -5.38 7.34; Cu -0.59 -5.38 -7.35; Cu 3.54 0.91 8.40; Cu 3.54 0.92 -8.41; Cu -2.67 -6.40 -6.27; Cu -2.68 -6.40 6.27; Cu 1.42 -1.93 9.13; Cu 1.42 -1.93 -9.14; Cu 1.47 -4.35 8.40; Cu 1.48 -4.35 -8.41; Cu -4.74 2.31 8.07; Cu -4.74 2.31 -8.07; Cu 3.53 5.15 7.35; Cu 3.53 5.15 -7.35; Cu -0.60 1.91 9.44; Cu -0.60 1.91 -9.45; Cu 1.47 6.56 6.99; Cu 1.47 6.56 -7.00; Cu 1.51 0.48 9.81; Cu 1.51 0.48 -9.81; Cu 1.47 4.73 8.69; Cu 1.47 4.73 -8.69; Cu -2.71 3.34 9.13; Cu -2.71 3.34 -9.13; Cu 3.48 3.34 9.14; Cu 3.49 3.34 -9.14; Cu -2.66 -3.34 9.45; Cu -2.66 -3.34 -9.45; Cu -2.67 -0.98 9.99; Cu -2.67 -0.98 -9.99; Cu 3.53 -3.35 9.45; Cu 3.53 -3.34 -9.45; Cu 3.52 -0.99 9.99; Cu 3.52 -0.98 -9.99; Cu -2.66 -5.80 8.69; Cu -2.66 -5.80 -8.69; Cu -0.66 -2.33 10.60; Cu -0.66 -2.33 -10.61; Cu -4.69 0.48 9.81; Cu -0.61 4.28 9.99; Cu -4.69 0.48 -9.81; Cu -0.61 4.28 -9.99; Cu -0.56 -4.78 9.81; Cu -0.56 -4.78 -9.81; Cu -0.60 0.08 11.03; Cu -0.60 0.08 -11.03; Cu 1.41 2.93 10.60; Cu 1.41 2.93 -10.61; Cu -2.65 1.61 10.88; Cu -2.65 1.61 -10.88; Cu 3.54 1.61 10.88; Cu 3.54 1.61 -10.88; Cu 1.48 -3.65 10.88; Cu 1.48 -3.65 -10.88; Cu 1.44 1.04 12.20; Cu 1.19 -1.48 12.20; Cu 1.47 5.35 11.03; Cu 1.47 5.35 -11.03; Cu -0.64 2.42 12.20; Cu -2.66 -5.18 11.03; Cu -2.66 -5.18 -11.03; Cu -2.76 -0.41 12.20; Cu 3.44 -0.41 12.20; Cu -2.70 -2.84 12.20; Cu -0.62 -4.22 12.20; Cu 3.49 -2.84 12.20; Cu -2.94 3.78 12.20; Cu -4.75 1.04 12.20; Cu -0.69 4.85 12.20; Cu 3.25 3.78 12.20; Cu -2.72 -7.60 10.60; Cu -2.72 -7.60 -10.61"}, "run_times": ["relaxations with the learned potential PET-MAD, which propose the guest's sites, 3 runs (108 to 204 atoms): 149 to 547 s each on 16 vCPUs (AMD EPYC).", "r²SCAN relaxation, 4 runs (108 to 109 atoms): 95 to 320 s each on 8 vCPUs (AMD EPYC).", "r²SCAN single point, with a search for lower electronic states, in the DFT code (108 atoms): 354 s on 16 vCPUs (AMD EPYC).", "r²SCAN single point, with a search for lower electronic states, in the DFT code, 2 runs (108 to 204 atoms): 31 to 66 s each on one H200.", "PBEsol stresses of the perfect crystal, for its lattice, in the DFT code (1 atoms): 4 s on 16 vCPUs (AMD EPYC).", "PBEsol single point, with a search for lower electronic states, in the DFT code, 2 runs (108 atoms): 428 to 451 s each on 8 vCPUs (AMD EPYC).", "RPBE stresses of the perfect crystal, for its lattice, in the DFT code (1 atoms): 5 s on 16 vCPUs (AMD EPYC).", "RPBE single point, with a search for lower electronic states, in the DFT code, 2 runs (108 atoms): 426 to 662 s each on 8 vCPUs (AMD EPYC).", "r²SCAN relaxation, 23 runs (204 to 205 atoms): 140 to 1,465 s each on 16 vCPUs (AMD EPYC, Intel Xeon).", "r²SCAN single point, with a search for lower electronic states, in the DFT code, 8 runs (204 atoms): 604 to 2,137 s each on 32 vCPUs (AMD EPYC, Intel Xeon).", "PBEsol single point, with a search for lower electronic states, in the DFT code, 2 runs (204 atoms): 723 to 1,075 s each on 16 vCPUs (AMD EPYC, Intel Xeon).", "RPBE single point, with a search for lower electronic states, in the DFT code, 2 runs (204 atoms): 897 to 1,126 s each on 16 vCPUs (AMD EPYC, Intel Xeon).", "r²SCAN single point, with a search for lower electronic states, in the DFT code, 2 runs (204 to 205 atoms): 78 s each on one H100.", "PBEsol single point, with a search for lower electronic states, in the DFT code, 3 runs (204 to 205 atoms): 42 to 49 s each on one H100.", "RPBE single point, with a search for lower electronic states, in the DFT code, 3 runs (204 to 205 atoms): 44 to 47 s each on one H100."]}